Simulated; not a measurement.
{"title": "Sb (adatom) + Ge (top layer) → Sb (top layer) + Ge (adatom), on Si(001)-2×1, with its top layer of Ge", "sort": "incorporation of an adatom", "process": "epitaxy on Si from the vapour, or its doping, pretreatment or contamination", "equation": "Sb (adatom) + Ge (top layer) → Sb (top layer) + Ge (adatom)", "surface": "Si(001)-2×1, with its top layer of Ge: rows of dimers, eight to a cell. It is clean.", "series": [{"series": "incorporation of an adatom, as the dopant changes (crystal: Si; face: (001)-2×1; cover: none; top layers: with its top layer of Ge)", "what_changes": "the dopant", "here": "Sb"}, {"series": "incorporation of an adatom, as the top layers change (dopant: Sb; crystal: Si; face: (001)-2×1; cover: none)", "what_changes": "the top layers", "here": "with its top layer of Ge"}], "method": {"slab": "The slab has 7 atomic layers, and was built at the bulk's r²SCAN+rVV10 lattice constants. Its lowest two layers are held, as is the underside's ending of H. The top's reconstruction and cover were chosen, and weren't tested against others. For this record DFT relaxed all but the 64 held atoms of the slab's 145 (Ge₁₆Si₉₆SbH₃₂), in a periodic cell of 15.37 by 15.37 Å at 90° (2.36 nm²) that is 25 Å high.", "dft": "Plane-wave PAW DFT in our DFT code, with a cutoff of 510 eV (around which the plane waves fade out), the single k-point (0.25, 0.25), Gaussian smearing of 0.02 eV and a dipole correction. Structures were converged on r²SCAN+rVV10's own forces, to 0.03 eV/Å unless a doubt says otherwise, by our optimiser, in which a learned potential only chooses the next point. Each energy is then a single point with a search for lower electronic states, magnetic ones included. The values in HSE06-D3(BJ), rev-vdW-DF2 and RPBE are such single points on r²SCAN+rVV10's structures, and not those methods' own minima or saddles. RPBE has no dispersion term, so can put a state that dispersion binds, as it does a large adsorbed molecule, far too high.", "search": "Where a state's sites or forms were searched, that was done with the potential PET-MAD (PET-MAD-S 1.6, learned from r²SCAN without spin), with D3(BJ) added. DFT relaxed the lowest few, and its lowest is given, passing over any that were seen to have split or swapped atoms. A lower form may exist.", "warnings": "The optimiser's points go through the program's interface for dynamics, which can warn of a trajectory's energy whenever the search jumps to an unrelated structure. A real change of electronic state at a given structure shows against its single point, and is then listed as a doubt."}, "known_errors": ["This sort of energy hasn't been checked against measurements.", "On our structures, mostly of non-metals, VASP's single points repeated 133 of r²SCAN+rVV10's barriers to 0.008 eV on average (1% of their mean size), and 159 reaction energies to 0.012 eV (1%). A finer k-mesh moved such values by under 0.01 eV on average (under 1%), and by 0.17 eV at most.", "Energies are electronic ones, extrapolated to no smearing, with no zero-point, thermal or entropy terms and no spin–orbit coupling. They hold for this slab and coverage, and the slab's size wasn't varied for this case."], "values": [{"quantity": "incorporation energy", "definition": "The change in energy as an adatom of Sb and one Ge atom of the top layer swap roles, which is negative where that is favoured. Each adatom is in the lowest place that was found near the site, other than those in which it enters the lattice, which can be lower. No path between the two was calculated.", "eV": {"r²SCAN+rVV10": -0.32, "HSE06-D3(BJ)": -0.32, "rev-vdW-DF2": -0.39, "RPBE": -0.38}, "agreement": "The slab's 3 methods with dispersion agree on the sign, and span 0.07 eV, or 22% of r²SCAN+rVV10's value. RPBE, without dispersion, has the same sign as r²SCAN+rVV10."}], "states": {"about": "All of these are r²SCAN+rVV10's, unless a key names another method. An atom's number is its place in the cell, and a bonded neighbour is any atom within about 1.3 times the sum of the covalent radii, which at a saddle can be a mere contact. Bader's charges are left out where their basins were doubtful, and on a slab with covalent bonds between like atoms, where their signs can mislead. Löwdin's are on another scale, and are too positive by the electrons that their orbitals miss, as their mean shows. Atoms' moments are Hirshfeld's. A slab's gap and edges are those of the whole thin slab at its k-points, surface states and underside included, so they aren't the material's own. Those points omit Γ, so they can overstate even the slab's gap, and serve only to compare states. The dipole is the whole cell's, and is positive where its positive end is on top.", "each": [{"state": "Sb as an adatom", "formula": "Ge₁₆Si₉₆SbH₃₂", "forms_relaxed_by_dft": 6, "bonded_neighbours_Å": {"Sb145": "Si27 2.62, Ge15 2.65, Ge11 2.67", "Ge11": "Si23 2.43, Si27 2.52, Ge12 2.53, Sb145 2.67"}, "loewdin_charges_e": {"Sb145": 0.22, "Ge11": 0.03, "mean of all atoms": 0.04}, "moments_muB": {"cell": 1.0, "Ge16": 0.52}, "gap_eV": {"r²SCAN+rVV10": 0.64, "HSE06-D3(BJ)": 1.0}, "band_edges_from_the_vacuum_eV": {"r²SCAN+rVV10": {"highest_filled": -5.05, "lowest_empty": -4.41}, "HSE06-D3(BJ)": {"highest_filled": -5.16, "lowest_empty": -4.17}}, "dipole_e_Å": -0.01, "positions_Å": "Ge11 8.64 7.73 14.93; Ge12 11.13 7.69 15.42; Ge15 8.56 11.48 14.98; Si23 7.78 5.73 13.86; Si27 7.71 9.63 13.56; Sb145 7.11 9.57 16.11"}, {"state": "Sb in the top layer, and the Ge atom that it displaced as an adatom nearby", "formula": "Ge₁₆Si₉₆SbH₃₂", "forms_relaxed_by_dft": 8, "bonded_neighbours_Å": {"Ge145": "Ge12 2.49, Ge16 2.52, Si28 2.56", "Sb11": "Si27 2.60, Si23 2.60, Ge12 2.71"}, "loewdin_charges_e": {"Ge145": 0.11, "Sb11": 0.15, "mean of all atoms": 0.04}, "moments_muB": {"cell": 1.0, "Ge145": 0.41, "Ge16": 0.11}, "gap_eV": {"r²SCAN+rVV10": 0.57, "HSE06-D3(BJ)": 0.85}, "band_edges_from_the_vacuum_eV": {"r²SCAN+rVV10": {"highest_filled": -5.25, "lowest_empty": -4.68}, "HSE06-D3(BJ)": {"highest_filled": -5.35, "lowest_empty": -4.5}}, "dipole_e_Å": -0.07, "positions_Å": "Sb11 8.09 7.70 15.39; Ge12 10.77 7.75 15.02; Ge16 10.63 11.48 14.90; Si23 7.78 5.68 13.79; Si27 7.73 9.72 13.81; Si28 11.45 9.59 13.55; Ge145 11.97 9.68 16.05"}]}, "run_times": ["relaxations with the learned potential PET-MAD and D3(BJ), 2 runs (145 atoms): 264 to 378 s each on 8 vCPUs (AMD EPYC, Intel Xeon).", "r²SCAN+rVV10 relaxation in our DFT code, with the learned potential PET-MAD choosing the steps, 14 runs (145 atoms): 202 to 2,367 s each on 16 vCPUs (AMD EPYC, Intel Xeon).", "r²SCAN+rVV10 single point in our DFT code, with a search for lower electronic states, 14 runs (145 atoms): 123 to 771 s each on 16 vCPUs (AMD EPYC, Intel Xeon).", "rev-vdW-DF2 single point in our DFT code, with a search for lower electronic states, 2 runs (145 atoms): 113 to 120 s each on 16 vCPUs (AMD EPYC, AMD EPYC 9R45).", "RPBE single point in our DFT code, with a search for lower electronic states, 2 runs (145 atoms): 111 to 411 s each on 16 vCPUs (AMD EPYC, Intel Xeon).", "HSE06-D3(BJ) single point in our DFT code, with a search for lower electronic states, 2 runs (145 atoms): 666 to 1,291 s each on 16 vCPUs (AMD EPYC, Intel Xeon)."]}